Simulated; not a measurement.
{"series": "Clusters of 4 atoms on Ta(110)", "what_changes": "the metal", "about": "These values are gathered from the members' own records, and the series may have further members that aren't given here. A pair of members is compared in the methods that have both. The methods disagree on it if two put it in opposite orders, each by more than any stated margin, and it's otherwise too close to tell if one is within that margin. Signs are counted likewise. A percentage is null where the mean size is within the margin. Agreement between methods doesn't show that they're right.", "quantities": [{"quantity": "heaped less flat, for the whole cluster (positive if flat is lower), in eV", "methods_and_checks": ["Slab DFT in our DFT code, on the lowest flat and heaped clusters that a search with learned potentials and DFT found. Each semilocal method relaxed those, and any hybrid's or VASP's values are single points. A positive binding is a gain. One that breaks or much stretches a bond of the slab counts as reacted, and is used only where no other was found, or where most clusters react. A cluster is heaped if an atom sits on top of others, or stands over 1.2 Å above one and clearly further from the slab, so an upright one counts. Any other is called flat, and can be tilted, puckered or even three-dimensional. Either may be a saddle. This method missed our own marks against measurements. In r²SCAN+rVV10, dimers' binding on metals had a median error of 47% (0.09 eV; always guessing the measured median gives 34%), too strong in 6 of 14, with the right sign in 10 of 11 changes over 0.1 eV. Lone atoms' binding, nearly all on metals, had a median error of 26% (0.53 eV; always guessing the measured median gives 15%), too strong in 21 of 26, with the right sign in 48 of 62 changes over 0.1 eV. Whether the flat cluster of six is the lower gave the observed wetting in 50 of 59 pairs, and wrongly said 'wets' in 9 and 'does not wet' in 0, while guessing that metals alone are wetted gets 50. No nitride, silica or passivated face was among these. The search can miss a form's lowest cluster, and the slab, its mesh or a sheet's cell can be too small. A search of twice the effort from another seed, on 25 random pairs whose surface mostly stays intact, ended over 0.1 eV lower for 8 of 129 structures and as much higher for 1 (by at most 1.2 eV, or 11% of that one's binding against free atoms). It found 6 forms that the first hadn't, and missed 3. With a denser mesh (and a metal one layer thicker) or a wider sheet, the binding per atom of 12 clusters of four against free atoms moved by at most 0.09 eV (2%). Heaped less flat moved by at most 0.11 eV (10% of its mean size), but for one case whose new search missed the lowest heap, by 2.0 eV."], "members": [{"member": "Ag", "r²SCAN+rVV10": 1.36, "RPBE": 1.12, "PBEsol": 1.26}, {"member": "Au", "r²SCAN+rVV10": 1.63, "RPBE": 1.35, "PBEsol": 1.53}, {"member": "Bi", "r²SCAN+rVV10": 5.23, "RPBE": 4.38, "PBEsol": 4.94}, {"member": "In", "r²SCAN+rVV10": 0.7, "RPBE": 0.43, "PBEsol": 0.73}, {"member": "Mg", "note": "Its own record lists doubts.", "r²SCAN+rVV10": 1.47, "RPBE": 1.13, "PBEsol": 1.36}, {"member": "Mo", "r²SCAN+rVV10": 2.14, "RPBE": 1.88, "PBEsol": 2.04}, {"member": "Nb", "note": "Its own record lists doubts.", "r²SCAN+rVV10": 2.13, "RPBE": 1.97, "PBEsol": 2.1}, {"member": "Re", "note": "Its own record lists doubts.", "r²SCAN+rVV10": 2.34, "RPBE": 1.95, "PBEsol": 2.19}, {"member": "Sn", "note": "Its own record lists doubts.", "r²SCAN+rVV10": 1.29, "RPBE": 1.08, "PBEsol": 1.27}, {"member": "Ti", "r²SCAN+rVV10": 2.61, "RPBE": 2.42}, {"member": "W", "r²SCAN+rVV10": 2.28, "RPBE": 1.93, "PBEsol": 2.15}, {"member": "Zn", "r²SCAN+rVV10": 1.07, "RPBE": 0.76, "PBEsol": 0.92}], "agreement": {"margin": 0.05, "all methods": {"on_each_member's_sign": {"agree": 12, "disagree": 0}, "on_each_pair's_order": {"agree": 58, "disagree": 0, "too_close_to_tell": 8}}, "RPBE against r²SCAN+rVV10": {"on_each_member's_sign": {"agree": 12, "disagree": 0}, "on_each_pair's_order": {"agree": 58, "disagree": 0, "too_close_to_tell": 8}, "mean_difference": -0.321, "mean_absolute_difference_as_percent_of_the_mean_size": 15.9, "mean_absolute_difference_in_changes_between_members_as_percent_of_their_mean_size": 14.1}, "PBEsol against r²SCAN+rVV10": {"on_each_member's_sign": {"agree": 11, "disagree": 0}, "on_each_pair's_order": {"agree": 51, "disagree": 0, "too_close_to_tell": 4}, "mean_difference": -0.105, "mean_absolute_difference_as_percent_of_the_mean_size": 5.6, "mean_absolute_difference_in_changes_between_members_as_percent_of_their_mean_size": 7.7}}}, {"quantity": "binding per atom, against lone adatoms, in eV", "methods_and_checks": ["Slab DFT in our DFT code, on the lowest flat and heaped clusters that a search with learned potentials and DFT found. Each semilocal method relaxed those, and any hybrid's or VASP's values are single points. A positive binding is a gain. One that breaks or much stretches a bond of the slab counts as reacted, and is used only where no other was found, or where most clusters react. A cluster is heaped if an atom sits on top of others, or stands over 1.2 Å above one and clearly further from the slab, so an upright one counts. Any other is called flat, and can be tilted, puckered or even three-dimensional. Either may be a saddle. This method missed our own marks against measurements. In r²SCAN+rVV10, dimers' binding on metals had a median error of 47% (0.09 eV; always guessing the measured median gives 34%), too strong in 6 of 14, with the right sign in 10 of 11 changes over 0.1 eV. Lone atoms' binding, nearly all on metals, had a median error of 26% (0.53 eV; always guessing the measured median gives 15%), too strong in 21 of 26, with the right sign in 48 of 62 changes over 0.1 eV. Whether the flat cluster of six is the lower gave the observed wetting in 50 of 59 pairs, and wrongly said 'wets' in 9 and 'does not wet' in 0, while guessing that metals alone are wetted gets 50. No nitride, silica or passivated face was among these. The search can miss a form's lowest cluster, and the slab, its mesh or a sheet's cell can be too small. A search of twice the effort from another seed, on 25 random pairs whose surface mostly stays intact, ended over 0.1 eV lower for 8 of 129 structures and as much higher for 1 (by at most 1.2 eV, or 11% of that one's binding against free atoms). It found 6 forms that the first hadn't, and missed 3. With a denser mesh (and a metal one layer thicker) or a wider sheet, the binding per atom of 12 clusters of four against free atoms moved by at most 0.09 eV (2%). Heaped less flat moved by at most 0.11 eV (10% of its mean size), but for one case whose new search missed the lowest heap, by 2.0 eV."], "members": [{"member": "Ag", "r²SCAN+rVV10": 0.02, "RPBE": -0.04, "PBEsol": 0.04}, {"member": "Al", "r²SCAN+rVV10": 0.32, "RPBE": 0.3, "PBEsol": 0.35}, {"member": "Au", "r²SCAN+rVV10": -0.02, "RPBE": -0.09, "PBEsol": 0.01}, {"member": "Bi", "r²SCAN+rVV10": 0.06, "RPBE": 0.03, "PBEsol": 0.08}, {"member": "Co", "r²SCAN+rVV10": 0.04, "RPBE": -0.06}, {"member": "Cu", "r²SCAN+rVV10": 0.1, "RPBE": 0.05, "PBEsol": 0.12}, {"member": "Fe", "r²SCAN+rVV10": 0.18, "RPBE": 0.12}, {"member": "In", "r²SCAN+rVV10": 0.22, "RPBE": 0.13, "PBEsol": 0.26}, {"member": "Ir", "r²SCAN+rVV10": -0.14, "RPBE": -0.17, "PBEsol": -0.06}, {"member": "Mg", "note": "Its own record lists doubts.", "r²SCAN+rVV10": -0.05, "RPBE": -0.01, "PBEsol": 0.0}, {"member": "Mn", "r²SCAN+rVV10": 0.08, "RPBE": 0.09, "PBEsol": 0.19}, {"member": "Mo", "r²SCAN+rVV10": 0.49, "RPBE": 0.44, "PBEsol": 0.58}, {"member": "Nb", "note": "Its own record lists doubts.", "r²SCAN+rVV10": 0.5, "RPBE": 0.57, "PBEsol": 0.69}, {"member": "Ni", "r²SCAN+rVV10": 0.08, "RPBE": 0.04}, {"member": "Pd", "note": "Its own record lists doubts.", "r²SCAN+rVV10": 0.04, "RPBE": -0.01, "PBEsol": 0.07}, {"member": "Pt", "note": "Its own record lists doubts.", "r²SCAN+rVV10": -0.03, "RPBE": -0.09, "PBEsol": 0.01}, {"member": "Re", "note": "Its own record lists doubts.", "r²SCAN+rVV10": 0.15, "RPBE": 0.07, "PBEsol": 0.25}, {"member": "Rh", "r²SCAN+rVV10": -0.05, "RPBE": -0.09, "PBEsol": 0.0}, {"member": "Ru", "r²SCAN+rVV10": -0.12, "RPBE": -0.14, "PBEsol": -0.05}, {"member": "Sb", "note": "Its own record lists doubts.", "r²SCAN+rVV10": -0.02, "RPBE": -0.03, "PBEsol": 0.03}, {"member": "Sn", "note": "Its own record lists doubts.", "r²SCAN+rVV10": 0.33, "RPBE": 0.27, "PBEsol": 0.36}, {"member": "Ti", "r²SCAN+rVV10": 0.26, "RPBE": 0.35, "PBEsol": 0.42}, {"member": "W", "r²SCAN+rVV10": 0.64, "RPBE": 0.55, "PBEsol": 0.69}, {"member": "Zn", "r²SCAN+rVV10": 0.09, "RPBE": 0.02, "PBEsol": 0.1}], "agreement": {"margin": 0.04, "RPBE against r²SCAN+rVV10": {"on_each_member's_sign": {"agree": 14, "disagree": 0, "too_close_to_tell": 10}, "on_each_pair's_order": {"agree": 218, "disagree": 3, "too_close_to_tell": 55}, "mean_difference": -0.0362, "mean_absolute_difference_as_percent_of_the_mean_size": 32.0, "mean_absolute_difference_in_changes_between_members_as_percent_of_their_mean_size": 23.2}, "PBEsol against r²SCAN+rVV10": {"on_each_member's_sign": {"agree": 14, "disagree": 0, "too_close_to_tell": 7}, "on_each_pair's_order": {"agree": 175, "disagree": 2, "too_close_to_tell": 33}, "mean_difference": 0.0605, "mean_absolute_difference_as_percent_of_the_mean_size": 34.0, "mean_absolute_difference_in_changes_between_members_as_percent_of_their_mean_size": 20.5}}}, {"quantity": "energy per atom over the bulk metal, in eV", "methods_and_checks": ["Slab DFT in our DFT code, on the lowest flat and heaped clusters that a search with learned potentials and DFT found. Each semilocal method relaxed those, and any hybrid's or VASP's values are single points. A positive binding is a gain. One that breaks or much stretches a bond of the slab counts as reacted, and is used only where no other was found, or where most clusters react. A cluster is heaped if an atom sits on top of others, or stands over 1.2 Å above one and clearly further from the slab, so an upright one counts. Any other is called flat, and can be tilted, puckered or even three-dimensional. Either may be a saddle. This method missed our own marks against measurements. In r²SCAN+rVV10, dimers' binding on metals had a median error of 47% (0.09 eV; always guessing the measured median gives 34%), too strong in 6 of 14, with the right sign in 10 of 11 changes over 0.1 eV. Lone atoms' binding, nearly all on metals, had a median error of 26% (0.53 eV; always guessing the measured median gives 15%), too strong in 21 of 26, with the right sign in 48 of 62 changes over 0.1 eV. Whether the flat cluster of six is the lower gave the observed wetting in 50 of 59 pairs, and wrongly said 'wets' in 9 and 'does not wet' in 0, while guessing that metals alone are wetted gets 50. No nitride, silica or passivated face was among these. The search can miss a form's lowest cluster, and the slab, its mesh or a sheet's cell can be too small. A search of twice the effort from another seed, on 25 random pairs whose surface mostly stays intact, ended over 0.1 eV lower for 8 of 129 structures and as much higher for 1 (by at most 1.2 eV, or 11% of that one's binding against free atoms). It found 6 forms that the first hadn't, and missed 3. With a denser mesh (and a metal one layer thicker) or a wider sheet, the binding per atom of 12 clusters of four against free atoms moved by at most 0.09 eV (2%). Heaped less flat moved by at most 0.11 eV (10% of its mean size), but for one case whose new search missed the lowest heap, by 2.0 eV."], "members": [{"member": "Ag", "r²SCAN+rVV10": -0.31, "RPBE": -0.54, "PBEsol": -0.31}, {"member": "Al", "r²SCAN+rVV10": -0.55, "RPBE": -0.44, "PBEsol": -0.43}, {"member": "Au", "r²SCAN+rVV10": -0.92, "RPBE": -1.13, "PBEsol": -0.86}, {"member": "Co", "r²SCAN+rVV10": 0.2, "RPBE": 0.04}, {"member": "Cu", "r²SCAN+rVV10": -0.06, "RPBE": -0.27, "PBEsol": -0.03}, {"member": "Fe", "r²SCAN+rVV10": 0.34, "RPBE": 0.17}, {"member": "Ir", "r²SCAN+rVV10": -0.72, "RPBE": -0.91, "PBEsol": -0.51}, {"member": "Mg", "note": "Its own record lists doubts.", "r²SCAN+rVV10": -0.49, "RPBE": -0.37, "PBEsol": -0.43}, {"member": "Mo", "r²SCAN+rVV10": 0.65, "RPBE": 0.51, "PBEsol": 0.71}, {"member": "Nb", "note": "Its own record lists doubts.", "r²SCAN+rVV10": 0.44, "RPBE": 0.37, "PBEsol": 0.51}, {"member": "Ni", "r²SCAN+rVV10": -0.19, "RPBE": -0.45}, {"member": "Pd", "note": "Its own record lists doubts.", "r²SCAN+rVV10": -1.07, "RPBE": -1.27, "PBEsol": -1.0}, {"member": "Pt", "note": "Its own record lists doubts.", "r²SCAN+rVV10": -1.43, "RPBE": -1.6, "PBEsol": -1.26}, {"member": "Re", "note": "Its own record lists doubts.", "r²SCAN+rVV10": 0.81, "RPBE": 0.67, "PBEsol": 0.93}, {"member": "Rh", "r²SCAN+rVV10": -0.92, "RPBE": -1.08, "PBEsol": -0.73}, {"member": "Ru", "r²SCAN+rVV10": -0.12, "RPBE": -0.29, "PBEsol": 0.09}, {"member": "Ti", "r²SCAN+rVV10": 0.0, "RPBE": 0.03, "PBEsol": 0.07}, {"member": "W", "r²SCAN+rVV10": 1.22, "RPBE": 1.02, "PBEsol": 1.21}, {"member": "Zn", "r²SCAN+rVV10": -0.38, "RPBE": -0.46, "PBEsol": -0.31}], "agreement": {"margin": 0.04, "RPBE against r²SCAN+rVV10": {"on_each_member's_sign": {"agree": 17, "disagree": 0, "too_close_to_tell": 2}, "on_each_pair's_order": {"agree": 160, "disagree": 5, "too_close_to_tell": 6}, "mean_difference": -0.132, "mean_absolute_difference_as_percent_of_the_mean_size": 27.9, "mean_absolute_difference_in_changes_between_members_as_percent_of_their_mean_size": 14.1}, "PBEsol against r²SCAN+rVV10": {"on_each_member's_sign": {"agree": 13, "disagree": 1, "too_close_to_tell": 2}, "on_each_pair's_order": {"agree": 115, "disagree": 1, "too_close_to_tell": 4}, "mean_difference": 0.0938, "mean_absolute_difference_as_percent_of_the_mean_size": 15.1, "mean_absolute_difference_in_changes_between_members_as_percent_of_their_mean_size": 9.3}}}]}